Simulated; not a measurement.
{"series": "Single impacts of Ar at 50 eV on bare Cu(111), at 55° from the normal", "what_changes": "the aim, and with it the azimuth", "about": "These values are gathered from the members' own records, and the series may have further members that aren't given here. A pair of members is compared in the methods that have both. The methods disagree on it if two put it in opposite orders, each by more than any stated margin, and it's otherwise too close to tell if one is within that margin. Signs are counted likewise. A percentage is null where the mean size is within the margin. Agreement between methods doesn't show that they're right.", "quantities": [{"quantity": "the share of its energy that the projectile takes away, in %", "methods_and_checks": ["Each value is from one trajectory of a neutral atom into a slab at rest, by Born–Oppenheimer dynamics in VASP in the functional that is named. In r²SCAN this method passed our check against measured scattering and trapping of noble gases on Pt and W, which doesn't test damage or sputtering. The periodic cells are small, which can change what leaves and the damage. Such cells were tested against much larger ones with Ar, on a learned potential. Where either cell lost an atom off its top, both lost as many in about 70%. The counts of broken bonds differed by 28% of their mean. Bonds are judged by distance."], "members": [{"member": "point 1 of an evenly scattered sequence", "note": "In r²SCAN: The Ar is reflected, and keeps 33.70 eV (67.4% of its energy). Nothing else leaves within 196 fs. No bond is left broken or new.", "r²SCAN": 67.4}, {"member": "point 2 of an evenly scattered sequence", "note": "In r²SCAN: The Ar is reflected, and keeps 36.21 eV (72.4% of its energy). Nothing else leaves within 206 fs. No bond is left broken or new.", "r²SCAN": 72.4}]}, {"quantity": "the projectile's greatest depth beneath the host's highest atom, in Å", "methods_and_checks": ["Each value is from one trajectory of a neutral atom into a slab at rest, by Born–Oppenheimer dynamics in VASP in the functional that is named. In r²SCAN this method passed our check against measured scattering and trapping of noble gases on Pt and W, which doesn't test damage or sputtering."], "members": [{"member": "point 1 of an evenly scattered sequence", "r²SCAN": -1.21}, {"member": "point 2 of an evenly scattered sequence", "r²SCAN": -1.18}]}, {"quantity": "the greatest kinetic energy of any of the slab's atoms, in eV", "methods_and_checks": ["Each value is from one trajectory of a neutral atom into a slab at rest, by Born–Oppenheimer dynamics in VASP in the functional that is named. In r²SCAN this method passed our check against measured scattering and trapping of noble gases on Pt and W, which doesn't test damage or sputtering."], "members": [{"member": "point 1 of an evenly scattered sequence", "r²SCAN": 9.07}, {"member": "point 2 of an evenly scattered sequence", "r²SCAN": 9.9}]}, {"quantity": "the potential energy at the step with the greatest force on the projectile, in eV", "methods_and_checks": ["Single points in VASP on structures from one r²SCAN trajectory for each member, counted from the slab at rest and the projectile far away. All the methods share those structures, and what an impact leaves is partly chance, so their agreement doesn't make a jump between members a trend. No such energy has been checked against a measurement."], "members": [{"member": "point 1 of an evenly scattered sequence", "r²SCAN": 13.04, "r²SCAN+rVV10": 12.82, "PBEsol": 12.46, "RPBE": 14.24}, {"member": "point 2 of an evenly scattered sequence", "r²SCAN": 13.63, "r²SCAN+rVV10": 13.42, "PBEsol": 13.04, "RPBE": 14.6}], "agreement": {"margin": 0.2, "all methods": {"on_each_member's_sign": {"agree": 2, "disagree": 0}, "on_each_pair's_order": {"agree": 1, "disagree": 0}}, "r²SCAN+rVV10 against r²SCAN": {"on_each_member's_sign": {"agree": 2, "disagree": 0}, "on_each_pair's_order": {"agree": 1, "disagree": 0}, "mean_difference": -0.215, "mean_absolute_difference_as_percent_of_the_mean_size": 1.6, "mean_absolute_difference_in_changes_between_members_as_percent_of_their_mean_size": 1.7}, "PBEsol against r²SCAN": {"on_each_member's_sign": {"agree": 2, "disagree": 0}, "on_each_pair's_order": {"agree": 1, "disagree": 0}, "mean_difference": -0.585, "mean_absolute_difference_as_percent_of_the_mean_size": 4.4, "mean_absolute_difference_in_changes_between_members_as_percent_of_their_mean_size": 1.7}, "RPBE against r²SCAN": {"on_each_member's_sign": {"agree": 2, "disagree": 0}, "on_each_pair's_order": {"agree": 1, "disagree": 0}, "mean_difference": 1.08, "mean_absolute_difference_as_percent_of_the_mean_size": 8.1, "mean_absolute_difference_in_changes_between_members_as_percent_of_their_mean_size": 39.0}}}]}